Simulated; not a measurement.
{"formula": "Sc2SiSb", "space_group": "Cmcm", "property": "orbital make-up of the electronic states", "method": {"name": "r²SCAN, with Löwdin's projections of the states", "program": "our DFT code", "known_error": "In our tests on 61 crystals, our DFT code and VASP agreed within 0.05 eV on a centre and 1 point on a share nine times in ten, but another choice of orbitals often changes a share by 10 to 60% of itself, and typically moves a centre by 0.1 eV, or by 0.3 for an early metal's d and 0.7 for a metal's p."}, "notes": ["Our DFT code projects the states on free atoms' orbitals, made orthogonal by Löwdin's method, and our own script averages over energy, so counts and shares are approximate.", "A shell's centre is the mean energy of the middle 80% of its filled states, over all its element's atoms, and its marks are the means around their 10% and 90% points. Its count includes its share of the bonds, so a formally empty shell has one too.", "Energies are from the Fermi level, and states are counted down to −17 eV. A shell may have gaps between its marks, so its centre is a mean and needn't be a level. Weight in a distant band can pull a mark far out, and the centre too.", "Densities of states are of both spins, and are converged to about 5%, except beside narrow peaks and in dips. Those at the Fermi level are averaged over about 0.1 eV, so beside a steep edge they take in its tail.", "The rest of the states lies in shells that aren't named, such as most elements' outer s, or in no orbital, as between the atoms. Most metals' empty p shells aren't projected on, so their neighbours' counts and shares take in part of that weight.", "The d shell of Sc is wide enough to take in part of the neighbours' states, so its weight in the filled states and at the Fermi level can be too high.", "These states are calculated without spin–orbit coupling, which would split Sb 5p."], "structure": {"cell": {"a": 4.164, "b": 21.63, "c": 3.854}, "sites": [["Sc", "4c", 0, 0.0588, 0.25], ["Sc", "4c", 0, 0.3274, 0.25], ["Si", "4c", 0, 0.4619, 0.25], ["Sb", "4c", 0, 0.1894, 0.25]], "relaxed_in": "r²SCAN", "starting_structure": "a guess, made by putting other elements into a known structure and scaling its cell"}, "values": {"filled_shells": {"Sc 3d": {"electrons_per_atom": 1.9, "centre_eV": -2.03, "lower_mark_eV": null, "upper_mark_eV": -0.3}, "Si 3p": {"electrons_per_atom": 3.1, "centre_eV": -3.22, "lower_mark_eV": null, "upper_mark_eV": -1.3}, "Sb 5s": {"electrons_per_atom": 1.6, "centre_eV": -9.5, "lower_mark_eV": -10.4, "upper_mark_eV": -7.6}, "Sb 5p": {"electrons_per_atom": 3.9, "centre_eV": -2.65, "lower_mark_eV": -4.3, "upper_mark_eV": -1.2}}, "states_at_the_fermi_level_per_eV_per_atom": 0.3, "mean_states_per_eV_per_atom_in_ranges_from_the_fermi_level": {"−1.5 to 0 eV": 0.4, "−0.3 to 0 eV": 0.35, "0 to 0.3 eV": 0.32, "0 to 1.5 eV": 0.58}, "shares_at_the_fermi_level_percent": {"Sc 3d": 72, "Si 3p": 14, "Sb 5p": 8, "the rest": 6}, "states_at_the_fermi_level_per_eV_per_atom_of_its_element": {"Sc 3d": 0.44, "Si 3p": 0.16, "Sb 5s": 0.001, "Sb 5p": 0.097}}, "ground_state": {"method": "r²SCAN", "program": "our DFT code", "energy_above_hull_meV_per_atom": 96, "magnetic_order": "none"}, "notes_on_the_results": {"notes": ["Part of Sc 3d lies far down, among the s bands, which pull its lower mark down to −6.1 eV, so that isn't given as a value.", "Part of Si 3p lies far down, among the s bands, which pull its lower mark down to −6.7 eV, so that isn't given as a value.", "Within 1.5 eV of the Fermi level the density of states, per eV and atom and averaged over about 0.1 eV, is highest (0.85) at +1.00 eV. Within 1.5 eV of the Fermi level it is lowest (0.23) at −0.80 eV."]}, "run_times": {"this_property": ["Our DFT code, r²SCAN single point with density of states (8 atoms, 9×9×9 k-mesh, 4,352-point k-mesh for the density of states): 32 s on 16 vCPUs (AMD EPYC)."]}}